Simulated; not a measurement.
{"material": "amorphous Mg₄₃Si₃₁Al₂₆ oxide", "family": "silicate, aluminate and oxynitride glasses", "design": {"Al": 26, "Mg": 43, "Sr": 0, "La": 0, "Y": 0, "Sc": 0, "Ta": 0, "Ti": 0, "nitrogen": 0}, "nominal_atomic_percent": {"Mg": 17.62, "Si": 12.71, "Al": 10.66, "O": 59.02}, "method": "One small cell of this glass, which a learned potential quenched from the melt. r²SCAN in the DFT code relaxed the atoms without spin, in a cell whose volume the potential had set, and HSE06 was run on the result. A gap lies between a cell's highest filled and lowest empty levels at Γ, so tail and defect states count. The formation energy is from the elements' crystals and O₂ and N₂ molecules, with no correction. The quench is many orders of magnitude faster than any real melt's, and the glass has no hydrogen or pores, so a deposited film may be denser or lighter. This composition may crystallise or unmix when it is really melted.", "check_against_measurements": "None of these values has been checked against measurements.", "atoms_in_the_cell": {"Al": 10, "Mg": 14, "O": 49, "Si": 10}, "shows_crystalline_order": false, "formation_energy_ev_per_atom": -2.989, "r2scan_gap_ev": 3.905, "hse06_gap_ev": 4.988, "relaxation": {"converged": true, "steps": 5, "energy_change_ev": -0.068, "largest_force_left_ev_per_angstrom": 0.015}, "structure_from_the_learned_potential": {"cubic_cell_side_angstrom": 10.057, "positions_angstrom": {"Al": [[7.713, 3.883, 7.472], [0.334, 2.212, 6.939], [6.974, 0.514, 0.476], [5.971, 9.123, 5.742], [7.525, 8.764, 8.385], [0.658, 4.953, 7.984], [1.366, 7.48, 5.846], [8.795, 4.446, 0.24], [7.121, 6.928, 0.763], [5.978, 3.401, 9.996]], "Mg": [[5.437, 6.415, 7.862], [3.244, 2.331, 2.398], [0.129, 9.944, 9.429], [5.729, 1.397, 7.635], [3.67, 5.102, 4.952], [3.909, 6.003, 0.572], [5.535, 8.331, 2.276], [7.895, 1.796, 5.16], [0.826, 6.79, 0.578], [8.75, 7.78, 3.338], [2.937, 0.563, 7.17], [1.694, 9.415, 2.421], [6.696, 5.128, 2.818], [2.342, 2.267, 9.511]], "O": [[1.153, 3.104, 5.688], [3.306, 8.801, 1.445], [0.57, 7.525, 2.533], [8.073, 5.552, 1.366], [3.876, 2.324, 7.84], [7.039, 5.3, 6.704], [8.961, 8.746, 7.361], [5.831, 7.38, 6.071], [7.285, 3.07, 3.848], [3.653, 1.336, 0.691], [3.474, 9.591, 8.903], [5.545, 6.461, 1.485], [7.746, 6.427, 4.294], [5.875, 3.482, 1.705], [7.656, 9.62, 5.111], [5.183, 9.156, 4.013], [8.233, 9.821, 9.606], [9.527, 0.976, 6.011], [9.195, 2.881, 0.877], [1.742, 2.921, 1.18], [2.826, 3.67, 3.821], [0.926, 6.175, 6.846], [10.049, 5.42, 9.548], [4.578, 4.35, 9.394], [1.271, 8.248, 9.415], [4.501, 0.494, 5.85], [7.525, 8.203, 1.897], [1.191, 1.244, 8.16], [0.084, 8.521, 5.057], [2.123, 4.051, 8.445], [0.622, 4.998, 3.65], [0.372, 2.396, 3.29], [2.351, 8.547, 6.93], [2.324, 5.959, 1.717], [0.542, 0.575, 1.275], [6.222, 1.763, 9.524], [7.086, 2.451, 6.77], [4.988, 1.727, 3.424], [6.927, 7.247, 9.079], [2.34, 6.76, 4.446], [5.478, 5.348, 4.385], [3.634, 6.96, 8.867], [5.559, 9.496, 0.589], [6.273, 9.566, 7.452], [7.191, 1.111, 2.083], [9.497, 3.648, 7.561], [4.153, 4.953, 6.859], [2.784, 0.517, 3.647], [7.38, 4.169, 9.21]], "Si": [[3.987, 9.852, 0.422], [1.52, 6.262, 3.093], [2.632, 8.177, 8.519], [6.405, 2.315, 2.761], [4.276, 0.449, 4.216], [6.574, 6.083, 5.338], [1.228, 3.528, 4.14], [0.376, 2.178, 1.64], [3.697, 3.951, 8.009], [9.097, 9.444, 5.928]]}}, "structure_relaxed_by_dft": {"cubic_cell_side_angstrom": 10.057, "positions_angstrom": {"Al": [[7.713, 3.884, 7.472], [0.336, 2.22, 6.916], [6.964, 0.495, 0.488], [5.965, 9.116, 5.744], [7.523, 8.755, 8.389], [0.65, 4.946, 7.99], [1.356, 7.473, 5.859], [8.785, 4.446, 0.249], [7.118, 6.92, 0.775], [5.972, 3.392, 10.003]], "Mg": [[5.446, 6.404, 7.86], [3.248, 2.336, 2.399], [0.115, 9.953, 9.405], [5.754, 1.395, 7.653], [3.694, 5.074, 4.947], [3.912, 6.021, 0.59], [5.526, 8.325, 2.26], [7.875, 1.787, 5.141], [0.817, 6.788, 0.578], [8.738, 7.77, 3.344], [2.951, 0.566, 7.181], [1.705, 9.419, 2.395], [6.759, 5.101, 2.856], [2.358, 2.244, 9.524]], "O": [[1.139, 3.127, 5.666], [3.319, 8.793, 1.449], [0.558, 7.535, 2.529], [8.088, 5.556, 1.386], [3.889, 2.321, 7.855], [7.031, 5.307, 6.717], [8.969, 8.757, 7.371], [5.827, 7.373, 6.064], [7.308, 3.081, 3.818], [3.66, 1.326, 0.714], [3.454, 9.606, 8.912], [5.547, 6.46, 1.495], [7.749, 6.423, 4.302], [5.87, 3.484, 1.71], [7.653, 9.621, 5.119], [5.202, 9.167, 3.999], [8.228, 9.816, 9.61], [9.52, 0.979, 5.999], [9.204, 2.872, 0.856], [1.757, 2.952, 1.177], [2.81, 3.687, 3.805], [0.94, 6.17, 6.86], [10.042, 5.418, 9.551], [4.577, 4.35, 9.387], [1.255, 8.25, 9.413], [4.492, 0.48, 5.847], [7.529, 8.199, 1.9], [1.204, 1.25, 8.135], [0.072, 8.515, 5.064], [2.119, 4.029, 8.44], [0.608, 5.02, 3.636], [0.381, 2.406, 3.267], [2.341, 8.556, 6.938], [2.317, 5.97, 1.722], [0.573, 0.602, 1.253], [6.224, 1.757, 9.534], [7.08, 2.457, 6.756], [4.985, 1.746, 3.453], [6.926, 7.243, 9.088], [2.33, 6.772, 4.452], [5.496, 5.33, 4.395], [3.621, 6.967, 8.877], [5.562, 9.459, 0.556], [6.274, 9.564, 7.454], [7.152, 1.094, 2.094], [9.497, 3.638, 7.563], [4.144, 4.952, 6.861], [2.79, 0.512, 3.629], [7.372, 4.168, 9.215]], "Si": [[3.997, 9.844, 0.429], [1.516, 6.282, 3.096], [2.623, 8.187, 8.532], [6.397, 2.322, 2.758], [4.279, 0.442, 4.211], [6.58, 6.08, 5.343], [1.215, 3.547, 4.114], [0.396, 2.206, 1.623], [3.69, 3.948, 8.006], [9.088, 9.445, 5.934]]}}, "run_times": ["a learned potential's quench at 7 K/ps in LAMMPS, 4 melts to a run, 4 runs (398 to 400 atoms): 4,101 to 4,586 s each on 4 vCPUs (AMD EPYC).", "a learned potential's quench of 6 small cells in LAMMPS (78 atoms): 220 s on 4 vCPUs (AMD EPYC).", "r²SCAN relaxation, 6 runs (78 to 83 atoms): 15 to 30 s each on 16 vCPUs (AMD EPYC, Intel Xeon).", "r²SCAN single point, 6 runs (78 to 83 atoms): 6 to 9 s each on 16 vCPUs (AMD EPYC, Intel Xeon).", "HSE06 single point, 6 runs (78 to 83 atoms): 14 to 29 s each on 16 vCPUs (AMD EPYC, Intel Xeon)."]}